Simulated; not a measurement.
{"material": "Pm-3m NiAl(110) on Pmn2₁ Te₂SO₇(110)", "family": "metals on semiconductors and insulators", "design": {"substrate": "Te2SO7", "film": "NiAl", "fit": 1}, "method": "One abrupt interface between two stoichiometric slabs in vacuum, at 0 K, with the film strained to the substrate. Indices are on the axes of each space group's standard setting. Each crystal was relaxed beforehand in r²SCAN+rVV10 in VASP. The learned potential PET-MAD ranked its faces and endings, and with D3 chose the arrangement, and but for magnetic metals and some other magnets set the film's thinning and inner displacements and each slab's far face, which DFT holds as they are. r²SCAN+rVV10 in our DFT code (PAW, 480 eV, dipole correction) relaxed up to 6 Å on each side of the interface, and the same atoms of each slab alone, for up to three pairs of endings. The values are those of the pair with the highest work of separation less the cost of its two cuts, which is the potential's less what the bare slabs gain in DFT. Band edges are those of the unstrained bulk crystals in HSE06, plus any spin–orbit shift from r²SCAN in VASP, lined up by the atoms' potentials in each slab's middle, and followed to the interface along any field there.", "check_against_measurements": {"summary": "The barriers were compared with published measurements on 249 pairs, whatever face was measured and with a pair's two barriers related by its measured gap, and were 0.45 eV off for electrons and 0.53 for holes (root mean square), with the largest misses on wide gaps. Their differences between two substrates under one metal beat predicting none, though for electrons only narrowly without the gaps of over 5 eV, but those between two metals on one substrate didn't: they were 0.44 eV off against 0.38, though 70% of those measured at 0.2 eV or more had the right sign. The works were compared with those of 62 pairs, mostly from liquid drops on ceramics or glass and then raised by 28% (the median by which the solid metals' calculated surface energies exceed their liquids' measured surface tensions), and were 0.76 J/m² too high on average, most of all on nitrides, SiC and diamond, and their differences were worse than predicting none (1.04 against 0.54 J/m²). The dipole is unchecked. Where two metals' barriers were calculated to differ by 0.65 eV or more, the measured difference was typically a third of that, so a ranking of metals is the calculation's, and may not hold in real contacts. The 25 electron barriers that were calculated at 0.6 eV or less, with 1.5 eV or more for holes, were 0.5 eV too low on average. About a fifth of the library was added after this comparison: most of its magnets, ordered alloys and semimetals, every crystal of over 24 atoms, and those with Pr, Nd or a noble gas. Eleven electron barriers with those metals, seven of them Cr's, were then 0.77 eV off, or 0.43 without Cr on BN, which was 2.2 eV too low. Three more were stopped unfinished.", "properties": {"electron barrier": {"bar": "missed, with an error in a change of substrate of 0.63 eV, against a bar of 0.40 and 1.31 for predicting no change", "least_change_taken_as_resolved": "0.65 eV"}, "hole barrier": {"bar": "missed, with an error in a change of substrate of 0.80 eV, against a bar of 0.40 and 1.71 for predicting no change", "least_change_taken_as_resolved": "0.8 eV"}}, "failed": {"a barrier's change between two metals on one substrate": "an error of 0.44 eV, against a bar of 0.40 and 0.38 for predicting no change", "work of separation": "an error in a change of 1.04 J/m², against a bar of 0.45 and 0.54 for predicting no change"}}, "known_limit": "Against measurements of liquid metals on crystals with a gap, this method's works of separation did worse than predicting no change. They are those of ideal, clean faces, and can be many times the measured ones, above all on diamond, SiC and nitrides.", "warnings": ["Nothing tests how far the two crystals would react in time, or whether this interface could be grown. Other faces, endings or oxygen contents can give very different values."], "caution": "Some of these results are doubtful; see the notes after them.", "substrate": {"formula": "Te2SO7", "space_group": "Pmn2_1", "lattice_lengths_A": [8.824, 6.931, 4.598], "face": "(110)", "cells_in_the_ending": 1, "outer_planes_before_relaxing": "O₂, O at 0.5 Å, TeS at 1.0 Å, TeO₂ at 1.6 Å", "on_the_relaxed_bare_face": "each element's outermost atom lies at a depth of 0.0 Å for O, 0.9 Å for Te and 1.3 Å for S", "hse06_gap_eV": 4.83, "r2scan_rvv10_gap_without_spin_orbit_coupling_eV": 4.11, "spin_orbit_coupling_included": true, "bare_ionisation_energy_eV": 8.3, "bare_electron_affinity_eV": 3.48}, "film": {"formula": "NiAl", "space_group": "Pm-3m", "lattice_lengths_A": [2.857, 2.857, 2.857], "face": "(110)", "cells_in_the_ending": 1, "outer_planes_before_relaxing": "NiAl, NiAl at 2.0 Å", "on_the_relaxed_bare_face": "each element's outermost atom lies at a depth of 0.0 Å for Al and 0.2 Å for Ni", "note": "The lattice lengths are the unstrained crystal's, and the bare levels the strained film's.", "bare_work_function_eV": 4.91}, "fit": "9 cells of NiAl(110) on 2 of Te₂SO₇(110), with [1-13] along [001], in 103.2 Å² and 268 atoms; the film is strained by +3.0% and −3.6% in the plane and +0.4% along its normal", "values": {"electron_barrier_eV": 2.35, "hole_barrier_eV": 2.47, "work_of_separation_J_per_m2": 1.22, "shortest_distance_across_A": 1.8, "interface_dipole_eV": -0.92}, "standard_errors": {}, "definitions": {"electron_barrier_eV": "The substrate's conduction edge less the Fermi level.", "hole_barrier_eV": "The Fermi level less the substrate's valence edge.", "work_of_separation_J_per_m2": "The energy to part the interface into two relaxed slabs, with the film still strained.", "shortest_distance_across_A": "The shortest distance between an atom of the substrate and one of the film.", "interface_dipole_eV": "How far joining raises the film's levels against the substrate's, from where a common vacuum level puts them."}, "search": ["the learned potential PET-MAD, with D3's dispersion, relaxed 32 placings, and has a work of separation of 1.29 J/m² for this one", "Te₂SO₇ ends, before relaxing and in one cell of its face, in O₂, O at 0.5 Å, TeS at 1.0 Å, TeO₂ at 1.6 Å", "NiAl ends, before relaxing and in one cell of its face, in NiAl, NiAl at 2.0 Å"], "other_endings": [], "bonding": "shortest distance across 1.80 Å (Al–O, the film's atom first); contacts within 1.17 times their covalent radii and 0.7 Å of both atoms' shortest: Al–O 4.8 per nm² at 1.80–1.84 Å, Ni–O 2.9 per nm² at 1.95–2.22 Å, Ni–Te 2.9 per nm² at 2.52–2.57 Å, Al–Te 1.0 per nm² at 2.56 Å", "structure": {"cell_A": [[-9.196, 0.0, 0.0], [-4.598, -11.221, 0.0], [0.0, 0.0, 48.0]], "symbols": "O O O Te S O Te O O O O O O Te O S Te O O O O O O Te S O Te O O O O O O Te O S Te O O O O O O Te S O Te O O O O O O Te O S Te O O O O O O Te S O Te O O O O O O Te O S Te O O O O O O Te S O Te O O O O O O Te O S Te O O O O O O Te S O Te O O O O O O Te O S Te O O O O O O Te S O Te O O O O O O Te O S Te O O O O O O Te S O Te O O O O O O Te O S Te O O O Ni Al Ni Al Ni Al Ni Al Ni Al Ni Al Ni Al Ni Al Ni Al Ni Al Ni Al Ni Al Ni Al Ni Al Ni Al Ni Al Ni Al Ni Al Ni Al Ni Al Ni Al Ni Al Ni Al Ni Al Ni Al Ni Al Ni Al Ni Al Ni Al Ni Al Ni Al Ni Al Ni Al Ni Al Ni Al Ni Al Ni Al Ni Al Ni Al Ni Al Ni Al Ni Al Ni Al Ni Al Ni Al Ni Al Ni Al Ni Al Ni Al Ni Al Ni Al Ni Al Ni Al Ni Al", "substrate_atoms": 160, "positions_from_the_learned_potential_A": [[-8.91, -9.98, 7.73], [-7.28, -7.36, 7.36], [-5.78, -0.67, 8.01], [-4.24, -7.47, 8.23], [-4.95, -10.87, 8.69], [-8.71, -5.57, 8.87], [-6.99, -2.29, 9.1], [-5.32, -3.22, 9.07], [-8.53, -0.36, 9.52], [-5.81, -10.05, 9.61], [-8.15, -8.13, 10.13], [-6.2, -6.71, 10.24], [-7.61, -3.67, 10.4], [-4.69, -4.6, 10.4], [-6.43, -1.37, 10.69], [-7.28, -7.26, 11.05], [-6.92, -10.83, 11.38], [-8.12, -6.18, 11.62], [-5.2, -10.78, 12.2], [-6.83, -8.14, 12.12], [-9.06, -3.22, 13.0], [-7.49, -0.61, 13.06], [-5.79, -5.15, 13.48], [-4.62, -0.53, 13.86], [-4.96, -4.06, 14.08], [-8.78, -9.99, 14.48], [-6.91, -6.75, 14.64], [-5.19, -7.55, 14.76], [-8.47, -4.68, 14.86], [-5.79, -3.23, 14.99], [-8.09, -1.28, 15.69], [-6.17, -11.05, 15.83], [-7.49, -8.18, 15.93], [-4.62, -8.97, 16.05], [-6.48, -5.74, 16.21], [-7.26, -0.44, 16.61], [-6.91, -3.97, 16.82], [-8.09, -10.58, 17.2], [-5.19, -3.9, 17.62], [-6.76, -1.29, 17.69], [-9.06, -7.5, 18.45], [-7.49, -4.89, 18.51], [-5.79, -9.43, 18.93], [-4.62, -4.82, 19.31], [-4.96, -8.34, 19.53], [-8.78, -3.05, 19.93], [-6.91, -11.03, 20.09], [-5.19, -0.61, 20.21], [-8.47, -8.96, 20.31], [-5.79, -7.51, 20.44], [-8.09, -5.56, 21.14], [-6.17, -4.11, 21.28], [-7.49, -1.24, 21.38], [-4.62, -2.03, 21.5], [-6.48, -10.02, 21.66], [-7.26, -4.72, 22.06], [-6.91, -8.25, 22.27], [-8.09, -3.64, 22.65], [-5.19, -8.18, 23.07], [-6.76, -5.57, 23.14], [-8.79, -0.65, 23.96], [-7.52, -9.15, 24.03], [-5.54, -2.53, 24.51], [-4.58, -9.16, 24.75], [-4.9, -1.3, 25.17], [-8.94, -7.3, 25.42], [-6.74, -4.07, 25.47], [-5.27, -5.33, 25.24], [-8.35, -2.1, 25.9], [-5.79, -0.62, 26.07], [-8.13, -9.84, 26.71], [-6.35, -8.19, 26.64], [-7.61, -5.42, 26.88], [-4.59, -6.21, 26.82], [-5.76, -3.63, 27.07], [-7.31, -8.89, 27.48], [-6.76, -2.44, 28.51], [-8.15, -7.96, 28.27], [-4.15, -4.7, 29.34], [-6.53, -9.73, 28.48], [-4.31, -9.98, 7.73], [-11.88, -7.36, 7.36], [-1.18, -0.67, 8.01], [-8.84, -7.47, 8.23], [-9.54, -10.87, 8.69], [-4.12, -5.57, 8.87], [-2.39, -2.29, 9.1], [-9.92, -3.22, 9.07], [-3.94, -0.36, 9.52], [-10.41, -10.05, 9.61], [-3.56, -8.13, 10.13], [-10.8, -6.71, 10.24], [-3.02, -3.67, 10.4], [-9.29, -4.6, 10.4], [-1.83, -1.37, 10.69], [-11.87, -7.26, 11.05], [-11.52, -10.83, 11.38], [-3.52, -6.18, 11.62], [-9.8, -10.78, 12.2], [-11.42, -8.14, 12.12], [-4.46, -3.22, 13.0], [-2.9, -0.61, 13.06], [-10.39, -5.15, 13.48], [-9.21, -0.53, 13.86], [-9.56, -4.06, 14.08], [-4.18, -9.99, 14.48], [-11.51, -6.75, 14.64], [-9.79, -7.55, 14.76], [-3.88, -4.68, 14.86], [-10.39, -3.23, 14.99], [-3.5, -1.28, 15.69], [-10.77, -11.05, 15.83], [-12.09, -8.18, 15.93], [-9.21, -8.97, 16.05], [-11.08, -5.74, 16.21], [-2.66, -0.44, 16.61], [-2.32, -3.97, 16.82], [-12.69, -10.58, 17.2], [-9.79, -3.9, 17.62], [-2.16, -1.29, 17.69], [-4.46, -7.5, 18.45], [-2.9, -4.89, 18.51], [-10.39, -9.43, 18.93], [-9.21, -4.82, 19.31], [-9.56, -8.34, 19.53], [-4.18, -3.05, 19.93], [-11.51, -11.03, 20.09], [-0.6, -0.61, 20.21], [-3.88, -8.96, 20.31], [-10.39, -7.51, 20.44], [-3.5, -5.56, 21.14], [-10.77, -4.11, 21.28], [-2.9, -1.24, 21.38], [-9.21, -2.03, 21.5], [-11.08, -10.02, 21.66], [-2.66, -4.72, 22.06], [-11.51, -8.25, 22.27], [-3.5, -3.64, 22.65], [-9.79, -8.18, 23.07], [-11.36, -5.57, 23.14], [-4.46, -0.45, 24.04], [-12.05, -9.24, 23.96], [-1.15, -2.38, 24.52], [-9.27, -9.12, 24.75], [-9.34, -1.36, 25.12], [-3.95, -7.52, 25.55], [-2.32, -3.73, 25.57], [-9.82, -4.71, 25.6], [-3.71, -1.81, 25.93], [-0.91, -0.43, 25.95], [-12.58, -10.05, 26.59], [-10.9, -8.38, 27.17], [-2.89, -5.42, 26.76], [-9.36, -6.1, 26.85], [-1.84, -3.02, 27.34], [-11.91, -9.31, 27.65], [-2.21, -1.18, 28.04], [-3.79, -8.49, 28.39], [-9.62, -1.13, 28.94], [-11.34, -10.26, 28.65], [-9.48, -6.56, 40.49], [-9.99, -9.05, 40.64], [-8.72, -8.43, 38.51], [-10.76, -7.18, 38.57], [-9.48, -6.56, 36.54], [-9.99, -9.05, 36.53], [-8.71, -8.42, 34.52], [-10.77, -7.2, 34.5], [-9.44, -6.56, 32.56], [-9.96, -9.04, 32.51], [-8.68, -8.44, 30.56], [-10.67, -7.15, 30.48], [-12.04, -7.8, 40.49], [-12.55, -10.3, 40.64], [-11.27, -9.68, 38.51], [-4.12, -8.43, 38.57], [-12.04, -7.8, 36.54], [-12.55, -10.3, 36.53], [-11.28, -9.68, 34.5], [-4.12, -8.45, 34.49], [-12.06, -7.84, 32.4], [-12.55, -10.29, 32.48], [-11.17, -9.63, 30.58], [-4.1, -8.45, 30.23], [-8.46, -1.57, 40.49], [-8.97, -4.06, 40.64], [-7.69, -3.44, 38.51], [-9.74, -2.2, 38.57], [-8.46, -1.57, 36.54], [-8.97, -4.07, 36.53], [-7.69, -3.43, 34.52], [-9.76, -2.22, 34.51], [-8.5, -1.65, 32.49], [-8.95, -4.09, 32.53], [-7.63, -3.56, 30.53], [-9.67, -2.32, 30.33], [-5.4, -9.05, 40.49], [-1.31, -0.32, 40.64], [-4.63, -10.92, 38.51], [-6.67, -9.68, 38.57], [-5.4, -9.05, 36.54], [-1.31, -0.33, 36.53], [-4.64, -10.94, 34.49], [-6.66, -9.68, 34.5], [-5.4, -9.13, 32.39], [-1.34, -0.41, 32.47], [-4.68, -11.02, 30.61], [-6.67, -9.7, 30.34], [-1.82, -2.82, 40.49], [-2.33, -5.31, 40.64], [-10.25, -4.69, 38.51], [-3.1, -3.44, 38.57], [-1.82, -2.82, 36.54], [-2.33, -5.31, 36.53], [-10.26, -4.71, 34.51], [-3.09, -3.45, 34.51], [-1.84, -2.86, 32.41], [-2.32, -5.33, 32.5], [-10.18, -4.72, 30.61], [-3.1, -3.55, 30.27], [-7.95, -10.3, 40.49], [-3.86, -1.57, 40.64], [-2.59, -0.95, 38.51], [-9.23, -10.92, 38.57], [-7.95, -10.3, 36.54], [-3.86, -1.57, 36.53], [-2.58, -0.95, 34.51], [-9.21, -10.91, 34.54], [-7.91, -10.33, 32.48], [-3.89, -1.62, 32.53], [-2.74, -1.15, 30.5], [-9.19, -10.93, 30.5], [-4.37, -4.06, 40.49], [-4.88, -6.56, 40.64], [-3.61, -5.94, 38.51], [-5.65, -4.69, 38.57], [-4.37, -4.06, 36.54], [-4.88, -6.56, 36.53], [-3.6, -5.94, 34.52], [-5.64, -4.68, 34.53], [-4.38, -4.06, 32.49], [-4.87, -6.57, 32.54], [-3.56, -6.08, 30.61], [-5.63, -4.79, 30.33], [-5.91, -0.32, 40.49], [-6.42, -2.82, 40.64], [-5.14, -2.2, 38.51], [-7.18, -0.95, 38.57], [-5.91, -0.32, 36.54], [-6.42, -2.82, 36.53], [-5.14, -2.19, 34.54], [-7.2, -0.95, 34.52], [-5.86, -0.29, 32.58], [-6.4, -2.82, 32.53], [-5.23, -2.13, 30.51], [-7.16, -0.83, 30.67], [-6.93, -5.31, 40.49], [-7.44, -7.8, 40.64], [-6.16, -7.18, 38.51], [-8.21, -5.94, 38.57], [-6.93, -5.31, 36.54], [-7.44, -7.81, 36.53], [-6.15, -7.18, 34.52], [-8.19, -5.93, 34.53], [-6.88, -5.29, 32.51], [-7.43, -7.83, 32.53], [-6.13, -7.2, 30.68], [-8.16, -5.97, 30.46]], "relaxed_positions_A": [[-8.91, -9.98, 7.73], [-7.28, -7.36, 7.36], [-5.78, -0.67, 8.01], [-4.24, -7.47, 8.23], [-4.95, -10.87, 8.69], [-8.71, -5.57, 8.87], [-6.99, -2.29, 9.1], [-5.32, -3.22, 9.07], [-8.53, -0.36, 9.52], [-5.81, -10.05, 9.61], [-8.15, -8.13, 10.13], [-6.2, -6.71, 10.24], [-7.61, -3.67, 10.4], [-4.69, -4.6, 10.4], [-6.43, -1.37, 10.69], [-7.28, -7.26, 11.05], [-6.92, -10.83, 11.38], [-8.12, -6.18, 11.62], [-5.2, -10.78, 12.2], [-6.83, -8.14, 12.12], [-9.06, -3.22, 13.0], [-7.49, -0.61, 13.06], [-5.79, -5.15, 13.48], [-4.62, -0.53, 13.86], [-4.96, -4.06, 14.08], [-8.78, -9.99, 14.48], [-6.91, -6.75, 14.64], [-5.19, -7.55, 14.76], [-8.47, -4.68, 14.86], [-5.79, -3.23, 14.99], [-8.09, -1.28, 15.69], [-6.17, -11.05, 15.83], [-7.49, -8.18, 15.93], [-4.62, -8.97, 16.05], [-6.48, -5.74, 16.21], [-7.26, -0.44, 16.61], [-6.91, -3.97, 16.82], [-8.09, -10.58, 17.2], [-5.19, -3.9, 17.62], [-6.76, -1.29, 17.69], [-9.06, -7.5, 18.45], [-7.49, -4.89, 18.51], [-5.79, -9.43, 18.93], [-4.62, -4.82, 19.31], [-4.96, -8.34, 19.53], [-8.78, -3.05, 19.93], [-6.91, -11.03, 20.09], [-5.19, -0.61, 20.21], [-8.47, -8.96, 20.31], [-5.79, -7.51, 20.44], [-8.09, -5.56, 21.14], [-6.17, -4.11, 21.28], [-7.49, -1.24, 21.38], [-4.62, -2.03, 21.5], [-6.48, -10.02, 21.66], [-7.26, -4.72, 22.06], [-6.91, -8.25, 22.27], [-8.09, -3.64, 22.65], [-5.19, -8.18, 23.07], [-6.76, -5.57, 23.14], [-8.78, -0.64, 24.03], [-7.53, -9.13, 24.01], [-5.41, -2.54, 24.46], [-4.53, -9.11, 24.78], [-4.84, -1.29, 25.1], [-8.94, -7.27, 25.38], [-6.55, -4.26, 25.47], [-5.41, -5.78, 25.11], [-8.31, -2.17, 25.9], [-5.73, -0.66, 26.04], [-8.11, -9.83, 26.67], [-6.28, -8.24, 26.62], [-7.57, -5.39, 26.87], [-4.55, -6.13, 26.82], [-5.25, -4.09, 26.86], [-7.28, -8.89, 27.45], [-6.64, -2.43, 28.67], [-8.1, -7.92, 28.19], [-4.07, -4.78, 29.39], [-6.56, -9.74, 28.49], [-4.31, -9.98, 7.73], [-11.88, -7.36, 7.36], [-1.18, -0.67, 8.01], [-8.84, -7.47, 8.23], [-9.54, -10.87, 8.69], [-4.12, -5.57, 8.87], [-2.39, -2.29, 9.1], [-9.92, -3.22, 9.07], [-3.94, -0.36, 9.52], [-10.41, -10.05, 9.61], [-3.56, -8.13, 10.13], [-10.8, -6.71, 10.24], [-3.02, -3.67, 10.4], [-9.29, -4.6, 10.4], [-1.83, -1.37, 10.69], [-11.87, -7.26, 11.05], [-11.52, -10.83, 11.38], [-3.52, -6.18, 11.62], [-9.8, -10.78, 12.2], [-11.42, -8.14, 12.12], [-4.46, -3.22, 13.0], [-2.9, -0.61, 13.06], [-10.39, -5.15, 13.48], [-9.21, -0.53, 13.86], [-9.56, -4.06, 14.08], [-4.18, -9.99, 14.48], [-11.51, -6.75, 14.64], [-9.79, -7.55, 14.76], [-3.88, -4.68, 14.86], [-10.39, -3.23, 14.99], [-3.5, -1.28, 15.69], [-10.77, -11.05, 15.83], [-12.09, -8.18, 15.93], [-9.21, -8.97, 16.05], [-11.08, -5.74, 16.21], [-2.66, -0.44, 16.61], [-2.32, -3.97, 16.82], [-12.69, -10.58, 17.2], [-9.79, -3.9, 17.62], [-2.16, -1.29, 17.69], [-4.46, -7.5, 18.45], [-2.9, -4.89, 18.51], [-10.39, -9.43, 18.93], [-9.21, -4.82, 19.31], [-9.56, -8.34, 19.53], [-4.18, -3.05, 19.93], [-11.51, -11.03, 20.09], [-0.6, -0.61, 20.21], [-3.88, -8.96, 20.31], [-10.39, -7.51, 20.44], [-3.5, -5.56, 21.14], [-10.77, -4.11, 21.28], [-2.9, -1.24, 21.38], [-9.21, -2.03, 21.5], [-11.08, -10.02, 21.66], [-2.66, -4.72, 22.06], [-11.51, -8.25, 22.27], [-3.5, -3.64, 22.65], [-9.79, -8.18, 23.07], [-11.36, -5.57, 23.14], [-4.47, -0.39, 23.97], [-12.05, -9.26, 23.91], [-1.14, -2.37, 24.55], [-9.27, -9.1, 24.75], [-9.29, -1.39, 25.18], [-3.83, -7.57, 25.59], [-2.32, -3.72, 25.57], [-9.8, -4.68, 25.59], [-3.59, -1.73, 25.81], [-0.86, -0.49, 26.07], [-12.45, -10.09, 26.64], [-10.87, -8.34, 27.26], [-2.81, -5.43, 26.69], [-9.34, -6.07, 26.81], [-1.88, -3.02, 27.36], [-11.84, -9.32, 27.71], [-2.18, -1.19, 28.04], [-3.77, -8.58, 28.46], [-9.61, -1.2, 28.9], [-11.23, -10.25, 28.71], [-9.43, -6.59, 40.59], [-9.94, -9.08, 40.73], [-8.67, -8.46, 38.61], [-10.71, -7.21, 38.66], [-9.43, -6.59, 36.63], [-9.94, -9.08, 36.62], [-8.66, -8.42, 34.61], [-10.74, -7.23, 34.58], [-9.39, -6.57, 32.62], [-9.93, -9.06, 32.6], [-8.61, -8.45, 30.69], [-10.62, -7.19, 30.53], [-11.99, -7.83, 40.59], [-12.5, -10.33, 40.73], [-11.22, -9.7, 38.61], [-4.07, -8.46, 38.66], [-11.99, -7.83, 36.63], [-12.5, -10.33, 36.62], [-11.25, -9.72, 34.56], [-4.08, -8.47, 34.55], [-12.04, -7.9, 32.41], [-12.52, -10.35, 32.52], [-11.1, -9.67, 30.62], [-4.06, -8.52, 30.27], [-8.41, -1.6, 40.59], [-8.92, -4.09, 40.73], [-7.65, -3.47, 38.61], [-9.69, -2.22, 38.66], [-8.41, -1.6, 36.63], [-8.92, -4.09, 36.62], [-7.65, -3.45, 34.61], [-9.71, -2.24, 34.57], [-8.48, -1.66, 32.51], [-8.91, -4.11, 32.62], [-7.61, -3.6, 30.67], [-9.62, -2.38, 30.3], [-5.35, -9.08, 40.59], [-1.26, -0.35, 40.73], [-4.58, -10.95, 38.61], [-6.62, -9.7, 38.66], [-5.35, -9.08, 36.63], [-1.26, -0.35, 36.62], [-4.6, -10.96, 34.56], [-6.61, -9.69, 34.58], [-5.37, -9.16, 32.43], [-1.3, -0.43, 32.56], [-4.71, -11.09, 30.65], [-6.63, -9.7, 30.33], [-1.77, -2.85, 40.59], [-2.28, -5.34, 40.73], [-10.2, -4.72, 38.61], [-3.05, -3.47, 38.66], [-1.77, -2.85, 36.63], [-2.28, -5.34, 36.62], [-10.22, -4.74, 34.59], [-3.05, -3.46, 34.58], [-1.81, -2.91, 32.43], [-2.29, -5.38, 32.59], [-10.14, -4.77, 30.71], [-3.05, -3.58, 30.28], [-7.9, -10.33, 40.59], [-3.81, -1.6, 40.73], [-2.54, -0.98, 38.61], [-9.18, -10.95, 38.66], [-7.9, -10.33, 36.63], [-3.81, -1.6, 36.62], [-2.53, -0.96, 34.62], [-9.17, -10.92, 34.6], [-7.84, -10.32, 32.54], [-3.82, -1.61, 32.63], [-2.65, -1.17, 30.56], [-9.12, -10.97, 30.58], [-4.32, -4.09, 40.59], [-4.84, -6.59, 40.73], [-3.56, -5.96, 38.61], [-5.6, -4.72, 38.66], [-4.32, -4.09, 36.63], [-4.84, -6.59, 36.62], [-3.56, -5.94, 34.62], [-5.59, -4.69, 34.6], [-4.32, -4.07, 32.53], [-4.8, -6.58, 32.62], [-3.51, -6.14, 30.66], [-5.58, -4.77, 30.36], [-5.86, -0.35, 40.59], [-6.37, -2.84, 40.73], [-5.09, -2.22, 38.61], [-7.13, -0.98, 38.66], [-5.86, -0.35, 36.63], [-6.37, -2.85, 36.62], [-5.09, -2.19, 34.63], [-7.15, -0.97, 34.58], [-5.82, -0.3, 32.59], [-6.37, -2.82, 32.62], [-5.1, -2.18, 30.69], [-7.14, -0.88, 30.63], [-6.88, -5.34, 40.59], [-7.39, -7.83, 40.73], [-6.11, -7.21, 38.61], [-8.16, -5.96, 38.66], [-6.88, -5.34, 36.63], [-7.39, -7.83, 36.62], [-6.1, -7.17, 34.6], [-8.14, -5.94, 34.62], [-6.82, -5.31, 32.58], [-7.37, -7.83, 32.62], [-6.06, -7.23, 30.75], [-8.1, -5.99, 30.51]], "largest_force_eV_per_A": 0.161}, "notes_on_the_results": {"warnings": ["The joined cell has rearranged, moving an atom of O in Te₂SO₇ by 3.8 Å, and another search could end elsewhere.", "The crystals have begun to react or mix, and the values include that. These atoms have lost at least half of their shortest bonds to their own crystal, and are bonded to the other: 1 Te of Te₂SO₇ (from O to Ni) and 1 O of Te₂SO₇ (from Te to Al)."]}, "run_times": ["structure search with the learned potential PET-MAD and D3 (268 atoms): 1,173 s on 16 vCPUs (AMD EPYC).", "r²SCAN+rVV10 potentials and edges of a bulk crystal in our DFT code (20 atoms): 8 s on 16 vCPUs (AMD EPYC).", "HSE06 band edges of a bulk crystal in our DFT code (20 atoms): 12 s on 16 vCPUs (Intel Xeon).", "r²SCAN+rVV10 relaxation of a slab in our DFT code, 4 runs (108 to 268 atoms): 80 to 3,707 s each on 16 vCPUs (AMD EPYC, Intel Xeon).", "r²SCAN+rVV10 single point of a slab in our DFT code (268 atoms): 875 s on 60 vCPUs (Intel Xeon).", "r²SCAN+rVV10 single point of a slab in our DFT code, 2 runs (108 to 160 atoms): 57 to 291 s each on 16 vCPUs (AMD EPYC)."]}